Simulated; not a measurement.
{"formula": "MnPd8Au2", "space_group": "C2/m", "property": "plasma frequency and Fermi velocity", "method": {"name": "r²SCAN", "program": "The DFT code and BoltzTraP2 26.3.1", "known_error": "In our tests on 28 metals, its plasma frequencies missed the measured ones by 13% in the median and were mostly too high, most of all in the magnets Fe and FeSn, at 1.7 and 2.6 times the measured."}, "notes": ["BoltzTraP2 interpolated the bands from 15425 irreducible k-points. The sums over the Fermi surface are at 300 K, without spin–orbit coupling. The plasma frequency is Drude's, unscreened. All electrons are taken to have one mean free path λ, which isn't calculated. Correlations that make electrons heavier are left out.", "These are the figures of the magnetic order that is given, and can change much with that order.", "The remaining notes are on the crystal's structure and ground state.", "r²SCAN can give a metal moments that are too large, or that the real one lacks, and can choose the wrong order."], "structure": {"cell": {"a": 14.225, "b": 3.946, "c": 6.256, "beta": 105.55}, "sites": [["Mn", "2a", 0, 0, 0], ["Pd", "4i", 0.0882, 0, 0.4464], ["Pd", "4i", 0.1787, 0, 0.9097], ["Pd", "4i", 0.3675, 0, 0.8262], ["Pd", "4i", 0.4563, 0, 0.2714], ["Au", "4i", 0.2745, 0, 0.3612]], "relaxed_in": "r²SCAN", "starting_structure": "a guess, made by putting other elements into another crystal's structure, and relaxing or resizing it with learned potentials"}, "values": {"plasma_frequency_eV": 4.63, "rms_fermi_velocity_1e5_m_per_s": 4.14, "resistivity_times_mean_free_path_1e-16_ohm_m2": 12.7, "lowest_plasma_frequency_eV": 4.39, "highest_plasma_frequency_eV": 4.97, "resistivity_times_mean_free_path_along_best_axis_1e-16_ohm_m2": 11.8, "resistivity_times_mean_free_path_along_worst_axis_1e-16_ohm_m2": 13.9, "spin_polarisation_of_current_percent": 44}, "ground_state": {"method": "r²SCAN", "program": "dft", "energy_above_hull_meV_per_atom": 2, "magnetic_order": "ferromagnetic"}, "notes_on_the_results": {"notes": ["The plasma frequency is 4.97 eV at 28° from [101], 4.51 along b and 4.39 at 16° from [10−1], with a root mean square of 4.63.", "The resistivity times λ is 11.8 × 10⁻¹⁶ Ω m² at 27° from the normal to the ab plane, 12.7 along b and 13.9 at 6° from [10−1], with a harmonic mean of 12.7.", "The mean plasma frequency is 3.93 eV for the majority spin and 2.46 eV for the minority spin, which add in squares. In these sums the two spins have 0.18 and 0.56 states per eV and atom, with root-mean-square velocities of 7.13 and 2.52 × 10⁵ m/s. With one relaxation time, the current's spin polarisation is 44%, in favour of the majority spin."]}, "run_times": {"this_property": ["r²SCAN single point with band energies, 82 runs (11 atoms, 588 k-points, spin-polarised): from 29 s (bands at 350 k-points) to 77 s (bands at 359 k-points) on 16 vCPUs, summing to 66 min.", "BoltzTraP2, band interpolation and Boltzmann transport, 4 runs (11 atoms): from 23 s (18 bands, 128 irreducible k-points) to 93 s (18 bands, 2,740 irreducible k-points) on 4 vCPUs (AMD EPYC), summing to 3.0 min.", "BoltzTraP2, band interpolation and Boltzmann transport, 2 runs (11 atoms, 18 bands): 4.1 min (7,352 irreducible k-points) and 16 min (15,425 irreducible k-points) on 32 vCPUs (AMD EPYC).", "Together these used 28 vCPU-hours."]}}